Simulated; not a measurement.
{"series": "Slip in zinc-blende InAs", "what_changes": "the fault or slip", "about": "These values are gathered from the members' own records, and the series may have further members that aren't given here. A pair of members is compared in the methods that have both. The methods disagree on it if two put it in opposite orders, each by more than any stated margin, and it's otherwise too close to tell if one is within that margin. Signs are counted likewise. A percentage is null where the mean size is within the margin. Agreement between methods doesn't show that they're right.", "quantities": [{"quantity": "the highest energy on the straight path, in mJ/m²", "methods_and_checks": ["r²SCAN relaxed a member in the DFT code, with plane waves and PAW, and any other functional is a single point on that structure, scaled to its own volume but for HSE06 and TASK. The energy of slip hasn't been checked against measurements."], "members": [{"member": "slip by 1/2[1 -1 0] on (1 1 0)", "note": "In HSE06 the DFT code warned of gap_may_close. That is a numerical caution on a cell with little or no gap, and not a finding.", "r2SCAN": 1104.0, "HSE06": 1134.0, "PBEsol": 979.0, "LDA": 1033.0}, {"member": "slip by 1/2[1 -1 0] on (1 1 1), in the glide set", "note": "In HSE06 the DFT code warned of gap_may_close. That is a numerical caution on a cell with little or no gap, and not a finding.", "r2SCAN": 2829.0, "HSE06": 2923.0, "PBEsol": 2672.0, "LDA": 2819.0}, {"member": "slip by 1/2[1 -1 0] on (1 1 1), in the shuffle set", "note": "In HSE06 the DFT code warned of gap_may_close. That is a numerical caution on a cell with little or no gap, and not a finding.", "r2SCAN": 869.0, "HSE06": 907.0, "PBEsol": 744.0, "LDA": 777.0}, {"member": "slip by 1/2[1 1 0] on (0 0 1)", "note": "In HSE06 the DFT code warned of gap_may_close. That is a numerical caution on a cell with little or no gap, and not a finding.", "r2SCAN": 1618.0, "HSE06": 1682.0, "PBEsol": 1366.0, "LDA": 1423.0}, {"member": "slip by 1/6[1 1 -2] on (1 1 1), in the glide set", "note": "In HSE06 the DFT code warned of gap_may_close. That is a numerical caution on a cell with little or no gap, and not a finding.", "r2SCAN": 1044.0, "HSE06": 1054.0, "PBEsol": 1031.0, "LDA": 1094.0}, {"member": "slip by 1/6[1 1 -2] on (1 1 1), in the glide set, beside an intrinsic fault, as in twinning", "note": "In HSE06 the DFT code warned of gap_may_close. That is a numerical caution on a cell with little or no gap, and not a finding.", "r2SCAN": 1057.0, "HSE06": 1067.0, "PBEsol": 1045.0, "LDA": 1109.0}], "agreement": {"margin": 5.0, "all methods": {"on_each_member's_sign": {"agree": 6, "disagree": 0}, "on_each_pair's_order": {"agree": 13, "disagree": 2}}, "HSE06 against r2SCAN": {"on_each_member's_sign": {"agree": 6, "disagree": 0}, "on_each_pair's_order": {"agree": 15, "disagree": 0}, "mean_difference": 41.0, "mean_absolute_difference_as_percent_of_the_mean_size": 2.9, "mean_absolute_difference_in_changes_between_members_as_percent_of_their_mean_size": 5.1}, "PBEsol against r2SCAN": {"on_each_member's_sign": {"agree": 6, "disagree": 0}, "on_each_pair's_order": {"agree": 13, "disagree": 2}, "mean_difference": -114.0, "mean_absolute_difference_as_percent_of_the_mean_size": 8.0, "mean_absolute_difference_in_changes_between_members_as_percent_of_their_mean_size": 14.1}, "LDA against r2SCAN": {"on_each_member's_sign": {"agree": 6, "disagree": 0}, "on_each_pair's_order": {"agree": 13, "disagree": 2}, "mean_difference": -44.3, "mean_absolute_difference_as_percent_of_the_mean_size": 5.5, "mean_absolute_difference_in_changes_between_members_as_percent_of_their_mean_size": 14.9}}}, {"quantity": "the highest energy on the path that relaxes sideways, in mJ/m²", "methods_and_checks": ["r²SCAN relaxed a member in the DFT code, with plane waves and PAW, and any other functional is a single point on that structure, scaled to its own volume but for HSE06 and TASK. The energy of slip hasn't been checked against measurements."], "members": [{"member": "slip by 1/2[1 -1 0] on (1 1 0)", "note": "In HSE06 the DFT code warned of gap_may_close. That is a numerical caution on a cell with little or no gap, and not a finding.", "r2SCAN": 1016.0, "HSE06": 1027.0, "PBEsol": 935.0, "LDA": 1005.0}, {"member": "slip by 1/2[1 -1 0] on (1 1 1), in the glide set", "note": "In HSE06 the DFT code warned of gap_may_close. That is a numerical caution on a cell with little or no gap, and not a finding.", "r2SCAN": 1043.0, "HSE06": 1054.0, "PBEsol": 1031.0, "LDA": 1093.0}, {"member": "slip by 1/2[1 -1 0] on (1 1 1), in the shuffle set", "note": "In HSE06 the DFT code warned of gap_may_close. That is a numerical caution on a cell with little or no gap, and not a finding.", "r2SCAN": 778.0, "HSE06": 822.0, "PBEsol": 660.0, "LDA": 687.0}], "agreement": {"margin": 5.0, "all methods": {"on_each_member's_sign": {"agree": 3, "disagree": 0}, "on_each_pair's_order": {"agree": 3, "disagree": 0}}, "HSE06 against r2SCAN": {"on_each_member's_sign": {"agree": 3, "disagree": 0}, "on_each_pair's_order": {"agree": 3, "disagree": 0}, "mean_difference": 22.0, "mean_absolute_difference_as_percent_of_the_mean_size": 2.3, "mean_absolute_difference_in_changes_between_members_as_percent_of_their_mean_size": 12.5}, "PBEsol against r2SCAN": {"on_each_member's_sign": {"agree": 3, "disagree": 0}, "on_each_pair's_order": {"agree": 3, "disagree": 0}, "mean_difference": -70.3, "mean_absolute_difference_as_percent_of_the_mean_size": 7.4, "mean_absolute_difference_in_changes_between_members_as_percent_of_their_mean_size": 40.0}, "LDA against r2SCAN": {"on_each_member's_sign": {"agree": 3, "disagree": 0}, "on_each_pair's_order": {"agree": 3, "disagree": 0}, "mean_difference": -17.3, "mean_absolute_difference_as_percent_of_the_mean_size": 5.4, "mean_absolute_difference_in_changes_between_members_as_percent_of_their_mean_size": 53.2}}}]}